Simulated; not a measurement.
{"subject": "Segregation of Ta to the Σ13 (510)[001] symmetric tilt boundary of Cu (fcc)", "series": ["Guests at the Σ13 (510)[001] symmetric tilt boundary of Cu (fcc), in which the guest changes", "Ta at the grain boundaries of Cu (fcc), in which the boundary changes", "Ta at the Σ13 (510)[001] symmetric tilt boundary of fcc metals, in which the host changes"], "method": "Plane-wave PAW r²SCAN, at a cutoff of 450 eV, with no spin–orbit coupling, zero-point energy or entropy. The periodic cell has 204 sites and one guest for every 0.98 nm² of the boundary, 9.1 Å from its images. Its size is fixed, and its second boundary, whose atoms are held, is 12.1 Å away. The learned potential PET-MAD proposed forms at the boundary from 27 starts. r²SCAN relaxed 7 of those forms, mostly the likeliest to be lowest. The perfect crystal, in a cell of 108 sites, was searched likewise. The starts had the guest both on sites and in holes, and an atom that it replaces goes to the perfect crystal. A guest beside a vacancy wasn't tried, and a large one may lie lower there. Relaxations ran to 0.015 eV/Å, looser than the program's default, on 4 k-points with a Gaussian smearing of 0.25 eV. Each energy is a single point on 25 k-points, at a smearing of 0.15 eV, with a search for lower electronic states, extrapolated to no smearing. In those the program solves a few k-points and interpolates to the rest, which isn't its default, and the search's trials take a coarser mesh. The other cells' meshes are about as dense. The other methods are such single points on r²SCAN's lowest structures, scaled to their own volume of Cu: PBEsol (360 eV, lengths × 0.9964) and RPBE (360 eV, lengths × 1.0269). Neighbours are an element's atoms up to 1.25 times as far as its nearest. A segregation energy is a form's energy less that of the guest's lowest form in the perfect crystal, so a negative one means that the boundary binds it. Whether the guest would dissolve or precipitate isn't tested.", "known_errors": "In our tests on 14 cases in metals, twice the area moved the lowest segregation energy by 0.04 eV on average (6% of the mean size, and at most 0.20 eV), and the change in the work of separation by 0.05 eV on average (5% of the mean size, and at most 0.39 eV). Harder searches on other potentials found a form over 0.05 eV lower, in the bulk or at the boundary, in none of 40 random cases, and on the faces in 1 of 40.", "lab_check": "This sort missed its lab check, of segregation energies in metals. Differences between guests' enthalpies in one metal were off by 0.43 eV, or 139% of their measured size. The median of three of our higher-energy boundaries stood for a polycrystal. Ours is the lowest site's energy at 0 K, while a measurement is made hot, and averages over many sites.", "clean_boundary": {"method": "r²SCAN", "crystal": "fcc", "sigma": 13, "disorientation_deg": 22.62, "energy_J_m2": 0.942, "excess_volume_A": 0.22, "work_of_separation_J_m2": 2.78, "roomiest_hole_radius_A": 2.04, "roomiest_hole_radius_in_the_bulk_A": 1.79, "repeat_in_coincidence_cells": 1, "found_by": "A search of 1,031 trials on interatomic potentials, ranked by the learned PET-MAD, varied the grains' slide, the boundary's number of atoms and its repeat, at the crystal's composition. r²SCAN relaxed the lowest candidates, and this is the lowest of those that ended soundly, or the simplest that ties with it. Another form lies within 3% of its energy."}, "in_the_perfect_crystal": [{"form": "in place of Cu", "r²SCAN": {"site_without_the_guest": {"neighbours": "12 Cu at a mean 2.53 Å", "Voronoi_volume_A3": 11.4}, "guest_to_neighbours_A": {"Cu": [2.59, 2.59, 2.59, 2.59, 2.59, 2.59, 2.59, 2.59, 2.59, 2.59, 2.59, 2.59]}, "guest_Voronoi_volume_A3": 12.3, "largest_move_of_the_host_A": 0.06, "guest_Bader_charge_e": 1.18}}], "at_the_boundary": [{"form": "in place of Cu, on the plane (the roomiest site)", "such_places_per_nm2": 3.07, "r²SCAN": {"site_without_the_guest": {"neighbours": "14 Cu at a mean 2.79 Å", "Voronoi_volume_A3": 14.6}, "guest_to_neighbours_A": {"Cu": [2.66, 2.66, 2.7, 2.7, 2.7, 2.7, 2.85, 2.85, 2.9, 2.9, 2.9, 2.9, 2.94, 2.94]}, "guest_Voronoi_volume_A3": 15.1, "largest_move_of_the_host_A": 0.09, "guest_Bader_charge_e": 1.26, "segregation_energy_eV": -1.1}}, {"form": "in place of Cu, on the plane", "such_places_per_nm2": 3.07, "r²SCAN": {"site_without_the_guest": {"neighbours": "12 Cu at a mean 2.61 Å", "Voronoi_volume_A3": 12.6}, "guest_to_neighbours_A": {"Cu": [2.64, 2.65, 2.65, 2.65, 2.66, 2.67, 2.67, 2.68, 2.68, 2.68, 2.74, 2.74]}, "guest_Voronoi_volume_A3": 13.7, "largest_move_of_the_host_A": 0.22, "guest_Bader_charge_e": 1.16, "segregation_energy_eV": -0.57}}, {"form": "on a site of Cu, whose atom it has pushed into a hole, on the plane", "such_places_per_nm2": 3.07, "r²SCAN": {"site_without_the_guest": {"neighbours": "14 Cu at a mean 2.79 Å", "Voronoi_volume_A3": 14.6}, "guest_off_that_site_A": 0.33, "guest_to_neighbours_A": {"Cu": [2.4, 2.55, 2.55, 2.71, 2.71, 2.87, 2.87, 2.87, 2.87, 2.97, 2.97, 2.97, 2.98]}, "guest_Voronoi_volume_A3": 14.5, "largest_move_of_the_host_but_for_the_pushed_atom_A": 0.29, "guest_Bader_charge_e": 1.26, "segregation_energy_eV": -0.53}}, {"form": "in place of Cu, 2.2 Å from the plane", "such_places_per_nm2": 6.14, "r²SCAN": {"site_without_the_guest": {"neighbours": "12 Cu at a mean 2.59 Å", "Voronoi_volume_A3": 12.0}, "guest_to_neighbours_A": {"Cu": [2.46, 2.52, 2.52, 2.62, 2.62, 2.62, 2.64, 2.67, 2.67, 2.72, 2.81, 2.81]}, "guest_Voronoi_volume_A3": 12.9, "largest_move_of_the_host_A": 0.14, "guest_Bader_charge_e": 1.16, "segregation_energy_eV": -0.31}}, {"form": "in place of Cu, 1.9 Å from the plane", "such_places_per_nm2": 6.14, "r²SCAN": {"site_without_the_guest": {"neighbours": "12 Cu at a mean 2.57 Å", "Voronoi_volume_A3": 11.9}, "guest_to_neighbours_A": {"Cu": [2.52, 2.52, 2.56, 2.59, 2.6, 2.61, 2.66, 2.66, 2.69, 2.69, 2.72, 2.78]}, "guest_Voronoi_volume_A3": 12.8, "largest_move_of_the_host_A": 0.16, "guest_Bader_charge_e": 1.16, "segregation_energy_eV": -0.31}}, {"form": "in place of Cu, 3.5 Å from the plane", "such_places_per_nm2": 6.14, "r²SCAN": {"site_without_the_guest": {"neighbours": "12 Cu at a mean 2.54 Å", "Voronoi_volume_A3": 11.5}, "guest_to_neighbours_A": {"Cu": [2.57, 2.57, 2.58, 2.58, 2.58, 2.59, 2.6, 2.6, 2.62, 2.63, 2.64, 2.68]}, "guest_Voronoi_volume_A3": 12.5, "largest_move_of_the_host_A": 0.14, "guest_Bader_charge_e": 1.18, "segregation_energy_eV": -0.23}}, {"form": "in place of Cu, on the plane (the tightest site)", "such_places_per_nm2": 3.07, "r²SCAN": {"site_without_the_guest": {"neighbours": "10 Cu at a mean 2.41 Å", "Voronoi_volume_A3": 10.6}, "guest_to_neighbours_A": {"Cu": [2.47, 2.48, 2.48, 2.48, 2.49, 2.49, 2.53, 2.54, 2.61, 2.61]}, "guest_Voronoi_volume_A3": 12.2, "largest_move_of_the_host_A": 0.18, "guest_Bader_charge_e": 1.13, "segregation_energy_eV": 0.75}}], "lowest_form": {"segregation_energy_eV": {"r²SCAN": -1.1, "PBEsol": -1.09, "RPBE": -0.78}, "agreement": "The methods agree on the sign. In r²SCAN, PBEsol and RPBE the boundary binds the guest. They span 0.32 eV, or 29% of the largest."}, "cohesion": {"method": "The cell is parted at the weakest cut that was found for the clean boundary (others may be as weak) by 13 Å of vacuum, with a dipole correction, and relaxed. The change in the work of separation is the guest's energy on the faces less that in its lowest form at the boundary (Rice and Wang's measure), so a positive one strengthens it and a negative one embrittles it. This is ideal brittle parting, with no plasticity, and it matters only as far as the guest gathers there. r²SCAN relaxed 4 of the potential's forms on the faces.", "lab_check": "This sort passed its lab check, of the sign of a guest's effect on cohesion in metals. Most of those measurements are loose, and the size of the change is unchecked.", "with_the_guest_in_its_lowest_form_on_or_just_under_either_face": {"form": "in place of Cu, 1.9 Å beneath the outermost plane of a face", "r²SCAN": {"site_without_the_guest": {"neighbours": "12 Cu at a mean 2.51 Å", "Voronoi_volume_A3": 11.2}, "guest_to_neighbours_A": {"Cu": [2.47, 2.55, 2.55, 2.56, 2.6, 2.6, 2.6, 2.6, 2.6, 2.62, 2.63, 2.63]}, "guest_Voronoi_volume_A3": 12.2, "largest_move_of_the_host_A": 0.18, "guest_Bader_charge_e": 1.21, "change_in_work_function_eV": -0.07, "segregation_energy_eV": -0.34}, "change_in_work_of_separation_eV_per_guest": {"r²SCAN": 0.76, "PBEsol": 0.76, "RPBE": 0.46}, "at_this_coverage": {"r²SCAN": {"J_m2": 0.12, "percent_of_the_clean_work": 4.5}}, "agreement": "The methods agree on the sign. In r²SCAN, PBEsol and RPBE it raises the work of separation of the boundary. They span 0.30 eV, or 39% of the largest."}, "with_the_guest_left_where_that_cut_finds_it": {"form": "in place of Cu, 0.8 Å beneath the outermost plane of a face, though open to the vacuum", "r²SCAN": {"site_without_the_guest": {"neighbours": "8 Cu at a mean 2.50 Å"}, "guest_to_neighbours_A": {"Cu": [2.58, 2.58, 2.6, 2.6, 2.6, 2.61, 2.61, 2.62]}, "largest_move_of_the_host_A": 0.1, "guest_Bader_charge_e": 1.02, "change_in_work_function_eV": -0.03, "segregation_energy_eV": 0.64}, "change_in_work_of_separation_eV_per_guest": {"r²SCAN": 1.74, "PBEsol": 1.73, "RPBE": 1.63}, "at_this_coverage": {"r²SCAN": {"J_m2": 0.29, "percent_of_the_clean_work": 10.3}}, "agreement": "The methods agree on the sign. In r²SCAN, PBEsol and RPBE it raises the work of this parting, which isn't the easiest. They span 0.11 eV, or 6% of the largest."}}, "structure": {"about": "The lowest form at the boundary, relaxed in r²SCAN, in Å, from the guest outwards. The boundary is normal to z.", "cell": [[10.727, 0.0, 0.0], [0.0, 9.116, 0.0], [0.0, 0.0, 24.288]], "atoms": "Ta 0.00 0.00 0.00; Cu -1.82 -1.93 0.00; Cu 1.83 -1.93 0.00; Cu -1.85 1.58 1.16; Cu 1.85 1.58 1.16; Cu -1.85 1.58 -1.16; Cu 1.85 1.58 -1.16; Cu 0.00 -2.13 -1.88; Cu 0.00 -2.14 1.89; Cu -1.80 -0.55 2.21; Cu -1.79 -0.55 -2.21; Cu 1.80 -0.54 -2.21; Cu 1.80 -0.55 2.21; Cu 0.00 1.17 2.69; Cu 0.00 1.17 -2.70; Cu -3.56 -0.04 -0.02; Cu 3.56 -0.04 0.00; Cu 0.00 3.34 -1.49; Cu 0.00 3.33 1.50; Cu 0.00 -3.71 0.00; Cu -1.82 3.67 0.00; Cu 1.82 3.68 0.00; Cu 0.00 -0.85 -4.10; Cu 0.00 -0.85 4.10; Cu -3.58 -2.14 1.91; Cu -3.58 -2.14 -1.91; Cu 3.59 -2.14 1.91; Cu 3.58 -2.15 -1.91; Cu -1.79 -3.87 -1.78; Cu -1.79 -3.87 1.78; Cu 1.80 -3.87 -1.78; Cu 1.80 -3.87 1.78; Cu 3.59 1.19 -2.77; Cu -3.59 1.19 -2.77; Cu 3.59 1.19 2.77; Cu -3.59 1.19 2.78; Cu 1.79 3.05 -3.16; Cu -1.78 3.06 -3.16; Cu -1.79 3.05 3.16; Cu 1.79 3.06 3.16; Cu 1.78 0.88 4.44; Cu 1.78 0.88 -4.44; Cu -1.78 0.88 4.44; Cu -1.78 0.88 -4.44; Cu 1.79 -2.52 -3.81; Cu -1.79 -2.52 -3.81; Cu 1.79 -2.52 3.81; Cu -1.79 -2.52 3.81; Cu -3.59 3.37 1.55; Cu -3.59 3.37 -1.54; Cu 3.60 3.37 -1.54; Cu 3.60 3.37 1.55; Cu -3.60 -3.72 0.00; Cu 3.61 -3.72 0.00; Cu 0.00 -4.26 -3.48; Cu 0.00 -4.26 3.48; Cu 0.00 2.67 4.82; Cu 0.00 2.67 -4.82; Cu 3.57 -0.86 -4.12; Cu -3.58 -0.86 -4.12; Cu -3.57 -0.86 4.12; Cu 3.57 -0.86 4.12; Cu -5.36 -1.87 0.00; Cu -5.36 1.54 1.16; Cu 5.36 1.54 -1.16; Cu -5.36 -0.55 2.26; Cu 5.36 -0.55 -2.26; Cu 0.00 0.57 6.21; Cu 0.00 0.57 -6.22; Cu 1.78 -1.15 -5.92; Cu 0.00 -2.89 -5.58; Cu 1.78 -1.16 5.92; Cu -1.79 -1.15 -5.92; Cu -1.79 -1.16 5.92; Cu 0.00 -2.89 5.59; Cu -5.36 3.64 0.00; Cu -3.58 -4.25 -3.51; Cu -3.58 -4.25 3.51; Cu 3.58 -4.25 -3.51; Cu 3.58 -4.25 3.51; Cu 3.57 2.68 4.84; Cu 3.57 2.68 -4.84; Cu -3.57 2.68 4.84; Cu -3.57 2.68 -4.84; Cu -5.36 -3.86 -1.78; Cu -5.36 -3.86 1.78; Cu -5.36 3.04 3.18; Cu -5.36 3.04 -3.18; Cu 5.36 0.87 -4.47; Cu 5.36 0.87 4.48; Cu 5.36 -2.52 3.82; Cu 5.36 -2.52 -3.82; Cu 1.78 4.47 -5.22; Cu 1.78 4.47 5.22; Cu -1.78 4.47 -5.22; Cu -1.78 4.47 5.22; Cu 1.78 2.31 6.55; Cu 1.78 2.31 -6.55; Cu -1.79 2.31 6.55; Cu -1.79 2.31 -6.55; Cu 3.57 0.57 6.22; Cu 3.57 0.57 -6.23; Cu -3.57 0.57 6.22; Cu -3.57 0.57 -6.23; Cu 3.57 -2.89 -5.60; Cu 3.57 -2.89 5.60; Cu -3.58 -2.89 -5.60; Cu -3.57 -2.90 5.60; Cu -0.01 -1.47 7.69; Cu -0.01 -1.47 -7.70; Cu 0.00 4.07 6.93; Cu 0.00 4.07 -6.93; Cu 5.36 -1.16 -5.94; Cu 5.36 -1.16 5.94; Cu 1.78 -3.26 -7.32; Cu 1.78 -3.26 7.32; Cu -1.79 -3.26 -7.32; Cu -1.79 -3.26 7.32; Cu 1.78 0.27 8.03; Cu 1.78 0.27 -8.04; Cu -1.79 0.27 8.03; Cu -1.79 0.27 -8.04; Cu 0.00 1.94 8.33; Cu -0.01 1.94 -8.33; Cu 3.56 -1.47 7.70; Cu 3.57 -1.47 -7.70; Cu -3.57 -1.47 7.70; Cu -3.57 -1.47 -7.70; Cu 5.36 4.46 -5.23; Cu 5.36 4.47 5.23; Cu 5.36 2.31 6.56; Cu 5.36 2.31 -6.56; Cu 3.57 4.06 6.94; Cu 3.57 4.07 -6.94; Cu -3.58 4.06 6.94; Cu -3.57 4.07 -6.94; Cu 3.57 1.94 8.34; Cu 3.57 1.94 -8.34; Cu -3.58 1.94 8.34; Cu -3.58 1.94 -8.34; Cu 1.78 3.66 8.66; Cu 1.78 3.66 -8.66; Cu -1.79 3.66 8.66; Cu -1.79 3.67 -8.66; Cu 5.36 -3.26 -7.32; Cu 5.36 -3.26 7.33; Cu 5.36 0.27 8.03; Cu 5.36 0.27 -8.03; Cu -0.01 -3.64 8.99; Cu -0.01 -3.64 -8.99; Cu 1.78 -1.77 9.40; Cu 1.78 -1.77 -9.40; Cu -1.79 -1.77 9.40; Cu -1.79 -1.77 -9.40; Cu -0.01 -0.04 9.90; Cu -0.01 -0.04 -9.90; Cu 3.57 -3.64 8.99; Cu 3.57 -3.64 -8.99; Cu -3.58 -3.64 8.99; Cu -3.58 -3.64 -8.99; Cu 1.78 1.55 10.24; Cu 1.78 1.55 -10.24; Cu -1.80 1.55 10.24; Cu -1.80 1.55 -10.24; Cu 3.57 -0.04 9.90; Cu 3.57 -0.04 -9.90; Cu -3.58 -0.04 9.90; Cu -3.58 -0.04 -9.90; Cu 5.36 3.66 8.66; Cu 5.36 3.66 -8.66; Cu -0.01 3.27 10.37; Cu -0.01 3.27 -10.38; Cu 5.36 -1.77 9.40; Cu 5.36 -1.77 -9.40; Cu -0.01 -2.13 10.99; Cu -0.01 -2.13 -10.99; Cu 3.57 3.27 10.37; Cu 3.57 3.27 -10.38; Cu -3.58 3.27 10.37; Cu -3.58 3.27 -10.38; Cu 1.78 -3.93 10.62; Cu -1.80 -3.93 10.62; Cu 1.78 -3.93 -10.63; Cu -1.80 -3.93 -10.63; Cu 5.36 1.55 10.24; Cu 5.36 1.55 -10.24; Cu 3.57 -2.13 10.99; Cu 3.57 -2.13 -10.99; Cu -3.58 -2.13 10.99; Cu -3.58 -2.13 -10.99; Cu -0.01 1.28 12.14; Cu 1.78 -0.56 12.14; Cu -1.80 -0.56 12.14; Cu 5.36 -3.93 10.62; Cu 5.36 -3.93 -10.63; Cu 1.78 3.11 12.14; Cu -1.80 3.11 12.14; Cu 3.57 1.28 12.14; Cu -3.58 1.28 12.14; Cu -0.01 -4.24 12.14; Cu 5.36 -0.56 12.14; Cu 3.57 -4.24 12.14; Cu -3.58 -4.24 12.14; Cu 5.36 3.11 12.14"}, "run_times": ["relaxations with the learned potential PET-MAD, which propose the guest's sites, 3 runs (108 to 204 atoms): 130 to 431 s each on 16 vCPUs (AMD EPYC).", "r²SCAN relaxation, 4 runs (108 to 109 atoms): 95 to 391 s each on 8 vCPUs (AMD EPYC).", "r²SCAN single point, with a search for lower electronic states, in the DFT code, 2 runs (108 atoms): 354 to 634 s each on 16 vCPUs (AMD EPYC).", "PBEsol stresses of the perfect crystal, for its lattice, in the DFT code (1 atoms): 4 s on 16 vCPUs (AMD EPYC).", "PBEsol single point, with a search for lower electronic states, in the DFT code, 2 runs (108 atoms): 319 to 618 s each on 8 vCPUs (AMD EPYC).", "RPBE stresses of the perfect crystal, for its lattice, in the DFT code (1 atoms): 5 s on 16 vCPUs (AMD EPYC).", "RPBE single point, with a search for lower electronic states, in the DFT code, 2 runs (108 atoms): 466 to 627 s each on 8 vCPUs (AMD EPYC).", "r²SCAN relaxation, 10 runs (204 to 205 atoms): 237 to 1,176 s each on 16 vCPUs (AMD EPYC, Intel Xeon).", "r²SCAN single point, with a search for lower electronic states, in the DFT code, 2 runs (204 atoms): 47 to 78 s each on one H200.", "r²SCAN single point, with a search for lower electronic states, in the DFT code, 7 runs (204 to 205 atoms): 429 to 1,440 s each on 32 vCPUs (AMD EPYC, Intel Xeon).", "PBEsol single point, with a search for lower electronic states, in the DFT code, 2 runs (204 atoms): 1,323 to 1,333 s each on 16 vCPUs (AMD EPYC, Intel Xeon).", "RPBE single point, with a search for lower electronic states, in the DFT code, 2 runs (204 atoms): 754 to 913 s each on 16 vCPUs (AMD EPYC).", "r²SCAN relaxation, 5 runs (204 atoms): 16 to 39 s each on one H100.", "r²SCAN single point, with a search for lower electronic states, in the DFT code, 3 runs (204 atoms): 59 to 226 s each on one H100.", "PBEsol single point, with a search for lower electronic states, in the DFT code, 2 runs (204 atoms): 41 to 44 s each on one H100.", "PBEsol single point, with a search for lower electronic states, in the DFT code (204 atoms): 42 s on one H200.", "RPBE single point, with a search for lower electronic states, in the DFT code, 2 runs (204 atoms): 44 to 62 s each on one H100.", "RPBE single point, with a search for lower electronic states, in the DFT code (204 atoms): 38 s on one H200."]}